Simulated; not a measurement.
{"formula": "La6CrSn2S14", "space_group": "P1", "property": "Bader charges", "method": {"name": "r²SCAN, with Bader's analysis of the density", "program": "our DFT code", "known_error": "In our tests on over 100 crystals, our DFT code's and VASP's mean charges of an element differed by 0.01 e in the median, and by about 0.3 e at most, in perchlorates, where our DFT code's match a calculation with all the electrons."}, "notes": ["Sites are numbered by element in the order of the structure's list, and are given only where an element's atoms differ by 0.05 e or more.", "A Bader charge is not an oxidation state: in a salt it's usually smaller, and in an alloy it also counts how the atoms share the space.", "Our own script averages the atoms' charges, and gives any maximum of the density on a bond between two like atoms of a non-metal or metalloid to those atoms.", "The values leave out spin–orbit coupling.", "The remaining notes are on the crystal's structure and ground state.", "r²SCAN can choose the wrong magnetic order, or give one to a crystal that really has none."], "caution": "The crystal's structure or ground state is in some doubt; see the notes after the results.", "structure": {"cell": {"a": 6.059, "b": 10.254, "c": 10.36, "alpha": 60.85, "beta": 89.52, "gamma": 89.92}, "sites": [["La", "1a", 0, 0, 0], ["La", "1a", 0.0004, 0.0938, 0.4173], ["La", "1a", 0.0065, 0.577, 0.505], ["La", "1a", 0.5005, 0.4507, 0.2758], ["La", "1a", 0.5044, 0.3522, 0.8629], ["La", "1a", 0.5064, 0.8675, 0.7723], ["Cr", "1a", 0.2811, 0.2243, 0.6367], ["Sn", "1a", 0.4242, 0.8943, 0.3029], ["Sn", "1a", 0.9302, 0.5515, 0.9733], ["S", "1a", 0.032, 0.3856, 0.3759], ["S", "1a", 0.0552, 0.3125, 0.7827], ["S", "1a", 0.057, 0.9901, 0.7305], ["S", "1a", 0.2582, 0.1354, 0.1576], ["S", "1a", 0.2589, 0.739, 0.216], ["S", "1a", 0.2603, 0.8027, 0.544], ["S", "1a", 0.3181, 0.5586, 0.9678], ["S", "1a", 0.5014, 0.4595, 0.5491], ["S", "1a", 0.5067, 0.1374, 0.49], ["S", "1a", 0.5309, 0.0605, 0.9003], ["S", "1a", 0.7629, 0.3101, 0.1208], ["S", "1a", 0.7635, 0.7111, 0.0553], ["S", "1a", 0.7685, 0.6417, 0.7325], ["S", "1a", 0.8124, 0.8876, 0.3109]], "relaxed_in": "r²SCAN", "starting_structure": "a guess, made by putting other elements into a known structure and scaling its cell"}, "values": {"mean_charges_e": {"La": 1.95, "Cr": 1.19, "Sn": 1.6, "S": -1.15}, "charges_of_unlike_sites_e": {"S1": -1.26, "S2": -1.25, "S3": -1.25, "S4": -1.06, "S5": -1.06, "S6": -1.07, "S7": -1.08, "S8": -1.25, "S9": -1.26, "S10": -1.26, "S11": -1.06, "S12": -1.06, "S13": -1.08, "S14": -1.09}, "mean_basin_volumes_Å3": {"La": 20.9, "Cr": 11.8, "Sn": 16.7, "S": 27.9}}, "ground_state": {"method": "r²SCAN", "program": "our DFT code", "energy_above_hull_meV_per_atom": 23, "magnetic_order": "antiferromagnetic"}, "notes_on_the_results": {"notes": ["The remaining notes are on the crystal's structure and ground state.", "The crystal's relaxation began in space group P3 with 23 atoms in the primitive cell, and didn't keep that symmetry.", "Without a U, the gap in r²SCAN of a compound with moments on an open d shell can be several times too narrow."]}, "run_times": {"this_property": ["Our DFT code, r²SCAN single point with Bader charges (46 atoms, 48 k-points, spin-polarised): 4.7 min on 16 vCPUs (AMD EPYC)."]}}